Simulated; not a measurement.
{"title": "Ordered monolayers of R–PO(OH)₂ (R = dodecyl) on bare CoSi₂(111), ending in a Si–Co–Si trilayer", "method": "Plane-wave PAW DFT in VASP 6.6.1, at 0 K with no vibrations. rev-vdW-DF2 relaxed the structures, and r²SCAN+rVV10, optB88-vdW and BEEF-vdW are single points on those. The three vdW-DFs use VASP's recommended PAW datasets at 500 eV, and r²SCAN+rVV10 harder ones at 600 eV. The single points have real-space projectors, a dipole correction and on a metal a finer mesh of k-points than the relaxations. Smearing is Gaussian, of 0.15 eV on a metal and otherwise 0.03, and energies are extrapolated to none. At each density, rigid molecules with extended chains were packed from random starts, the learned potential PET-MAD-S with D3 relaxed and varied the best of those, and DFT relaxed the lowest few. The free molecule is the lowest of up to four conformers, with its chain extended. A second search on the potential began from the lowest arrangements of the heads and their protons that it had found with ethyl tails.", "known_errors": "This kind of calculation missed our marks against measured monolayers, each of which was compared at its measured density, or else at the one with the lowest energy per molecule. For 33 layers the change of work function was off by 0.5 to 0.6 eV (69 to 87%, by the functional), mostly too negative, which is about as poor as guessing one value. Only 8 of those were measured from a clean face, and there rev-vdW-DF2 was off by 0.4 eV (56%). The tilts of 22 were off by 23° (109%), mostly too large. The thicknesses of 13 were off by 18%, and the densities of 18 by 19%, both mostly too small. The energies are unchecked. A second, harder search of 55 random layers found a packing over 0.1 eV lower for 3 of them, by up to 0.3 eV (16%). It moved their changes of work function, which depend strongly on the packing, by about 0.14 eV (12%) on average, and by up to 1.6 eV. Finer k-points moved 16 layers' energies by at most 0.02 eV (0.3% on average). The layer is a perfect crystal with at most three molecules in its cell, on a flat face. So small a cell can space the heads unevenly, which overstates a layer's crowding. A real layer has disordered chains, domains and pinholes, and may rebuild the face, as thiolates do on Cu, Ag and Au by binding adatoms. The search started from the stated form of the head, with acidic protons free to move, so another form may be lower. No barrier to forming the layer, or to its falling apart, was calculated. The energies leave out the entropy that a gas loses on binding, and any solvent, so they don't by themselves say which density forms. ", "face": {"name": "bare CoSi₂(111), ending in a Si–Co–Si trilayer", "made": "The slab was cut from the bulk crystal, with 3 Si–Co–Si trilayers. The lowest is held at the bulk's places. It keeps the lattice constants of r²SCAN+rVV10, and was relaxed again in each layer's own cell."}, "molecule": {"formula": "C₁₂H₂₇O₃P", "smiles": "OP(=O)(O)CCCCCCCCCCCC", "R": "dodecyl"}, "equation": "R–PO(OH)₂ → RPO₃H* + ½ H₂", "notation": "* marks what is on the face, and a negative energy is downhill from the clean face and the gas. A tilt is from the face's normal, and the thickness runs from the clean face's highest atom to each molecule's highest, both other than H, and is averaged over the cell's molecules. The change of work function is that of the vacuum level over the face, against that under the slab.", "layers": [{"molecules_per_nm²": 4.1, "area_per_molecule_Å²": 24.4, "molecules_in_the_cell": 2, "k_points": "6×6", "energy_of_the_equation_per_molecule_eV": {"rev-vdW-DF2": -2.97, "r²SCAN+rVV10": -3.35, "optB88-vdW": -3.28, "BEEF-vdW": -2.47}, "energy_per_area_in_rev-vdW-DF2_eV_per_nm²": -12.2, "change_of_work_function_eV": {"rev-vdW-DF2": -3.07, "r²SCAN+rVV10": -3.31, "optB88-vdW": -3.07, "BEEF-vdW": -3.07}, "work_function_of_the_clean_slab_eV": {"rev-vdW-DF2": 5.32, "r²SCAN+rVV10": 5.34, "optB88-vdW": 5.32, "BEEF-vdW": 5.37}, "tilt_of_each_tail_degrees": [43, 44], "thickness_Å": 13.8, "gauche_bonds_within_the_cell's_tails": 0, "each_molecule's_bonds_to_the_face_Å": ["O–Si 1.84", "O–Si 1.83, O–Si 1.89, O–Si 1.92"], "packings_relaxed_with_the_potential": 240, "DFT's_other_packings_above_it_eV_per_molecule": [0.29, 0.32], "doubts": ["Some of these results are doubtful; see the notes after them."], "notes_on_the_results": {"doubts": ["A proton has passed between the cell's heads, which hold 0 and 2 acidic H, so the equation gives only their average form.", "One of the face's Co has moved by 1.2 Å under the layer, and the values include that change of the face."]}}, {"molecules_per_nm²": 3.28, "area_per_molecule_Å²": 30.5, "molecules_in_the_cell": 2, "k_points": "5×7", "energy_of_the_equation_per_molecule_eV": {"rev-vdW-DF2": -2.84, "r²SCAN+rVV10": -3.04, "optB88-vdW": -3.3, "BEEF-vdW": -2.45}, "energy_per_area_in_rev-vdW-DF2_eV_per_nm²": -9.3, "change_of_work_function_eV": {"rev-vdW-DF2": -1.14, "r²SCAN+rVV10": -1.25, "optB88-vdW": -1.12, "BEEF-vdW": -1.11}, "work_function_of_the_clean_slab_eV": {"rev-vdW-DF2": 5.31, "r²SCAN+rVV10": 5.34, "optB88-vdW": 5.31, "BEEF-vdW": 5.37}, "tilt_of_each_tail_degrees": [53, 54], "thickness_Å": 12.2, "gauche_bonds_within_the_cell's_tails": 0, "each_molecule's_bonds_to_the_face_Å": ["O–Si 1.73", "O–Si 1.75, O–Si 1.75"], "packings_relaxed_with_the_potential": 236, "DFT's_other_packings_above_it_eV_per_molecule": [0.02, 0.07, 0.11]}], "between_the_densities": {"molecules_per_nm²_with_the_lowest_energy_per_molecule": {"rev-vdW-DF2": 4.1, "r²SCAN+rVV10": 4.1, "optB88-vdW": 3.28, "BEEF-vdW": 4.1}, "one_density_is_within_0.05_eV_of_the_lowest_in_every_method": true, "energy_of_each_added_molecule_eV": {"from 3.28 to 4.10 per nm²": {"rev-vdW-DF2": -3.5, "r²SCAN+rVV10": -4.6, "optB88-vdW": -3.2, "BEEF-vdW": -2.5}}, "note": "An added molecule's energy is a small difference between two layers, which magnifies their errors several times."}, "structure_of_one_layer": {"molecules_per_nm²": 4.1, "cell_Å": [[-7.506, 0.0, 0.0], [0.0, -6.5, 0.0], [0.0, 0.0, 48.0]], "atoms_Å": ["Si -1.88 -3.25 1.00 held", "Co -1.88 -1.08 1.77 held", "Si -3.75 -2.17 2.53 held", "Si -5.63 -1.08 4.02", "Co -7.53 -2.15 4.92", "Si -7.50 0.02 5.46", "Si -2.96 -1.72 7.14", "Co -4.84 -2.78 7.36", "Si -4.85 -0.68 8.40", "Si -5.63 -3.25 1.00 held", "Co -5.63 -1.08 1.77 held", "Si 0.00 -2.17 2.53 held", "Si -1.89 -1.08 4.02", "Co -3.75 -2.17 4.91", "Si -3.75 -0.00 5.45", "Si -6.75 -1.72 7.12", "Co -1.09 -2.80 7.60", "Si -1.10 -0.63 8.48", "Si 0.00 0.00 1.00 held", "Co 0.00 -4.33 1.77 held", "Si -1.88 -5.42 2.53 held", "Si -3.75 -4.34 4.02", "Co -5.64 -5.43 4.91", "Si -5.64 -3.25 5.35", "Si -1.12 -4.99 7.19", "Co -2.99 0.46 7.59", "Si -3.03 -3.84 8.42", "Si -3.75 0.00 1.00 held", "Co -3.75 -4.33 1.77 held", "Si -5.63 -5.42 2.53 held", "Si -7.53 -4.33 4.03", "Co -1.89 -5.42 4.96", "Si -1.87 -3.24 5.46", "Si -4.87 -4.97 7.11", "Co -6.72 0.45 7.60", "Si -6.66 -3.84 8.38", "O -1.18 -7.16 10.32", "P -0.60 -6.38 11.50", "O 0.90 -6.71 11.79", "O -0.75 -4.81 11.40", "C -1.50 -6.82 12.99", "C -1.26 -8.25 13.48", "C -1.96 -8.50 14.82", "C -1.69 -9.89 15.42", "C -2.43 -10.13 16.73", "C -2.21 -11.52 17.33", "C -3.02 -11.75 18.61", "C -2.86 -13.16 19.19", "C -3.66 -13.37 20.48", "C -3.52 -14.78 21.07", "C -4.33 -14.98 22.35", "C -4.18 -16.39 22.94", "H 0.01 -4.32 10.96", "H -1.19 -6.09 13.76", "H -2.57 -6.63 12.78", "H -0.18 -8.42 13.60", "H -1.61 -8.98 12.72", "H -3.05 -8.37 14.71", "H -1.63 -7.73 15.55", "H -0.60 -10.02 15.57", "H -1.98 -10.66 14.68", "H -3.51 -9.97 16.57", "H -2.12 -9.36 17.47", "H -1.14 -11.68 17.53", "H -2.50 -12.29 16.58", "H -4.09 -11.57 18.41", "H -2.72 -11.01 19.37", "H -1.79 -13.36 19.39", "H -3.17 -13.91 18.44", "H -4.73 -13.17 20.28", "H -3.34 -12.63 21.24", "H -2.45 -14.99 21.27", "H -3.83 -15.53 20.31", "H -4.02 -14.23 23.10", "H -5.40 -14.78 22.14", "H -4.79 -16.51 23.85", "H -3.13 -16.60 23.20", "H -4.51 -17.15 22.21", "O -6.19 -3.60 10.19", "P -4.85 -2.85 10.58", "O -3.55 -3.56 10.15", "O -4.92 -1.31 10.21", "C -4.85 -2.90 12.38", "C -4.57 -4.31 12.92", "C -5.35 -4.59 14.20", "C -5.12 -5.98 14.78", "C -5.98 -6.26 16.01", "C -5.81 -7.66 16.57", "C -6.63 -7.90 17.84", "C -6.47 -9.31 18.42", "C -7.26 -9.51 19.71", "C -7.09 -10.90 20.32", "C -7.87 -11.08 21.63", "C -7.71 -12.47 22.24", "H -5.99 -0.59 11.05", "H -4.11 -2.16 12.74", "H -5.84 -2.55 12.70", "H -3.48 -4.42 13.09", "H -4.84 -5.07 12.17", "H -6.43 -4.46 13.98", "H -5.10 -3.82 14.97", "H -4.05 -6.10 15.05", "H -5.33 -6.73 14.00", "H -7.05 -6.09 15.74", "H -5.75 -5.52 16.80", "H -4.74 -7.85 16.79", "H -6.10 -8.40 15.80", "H -7.71 -7.72 17.62", "H -6.35 -7.16 18.60", "H -5.39 -9.50 18.61", "H -6.78 -10.06 17.67", "H -8.33 -9.32 19.52", "H -6.95 -8.75 20.45", "H -6.02 -11.10 20.50", "H -7.42 -11.67 19.59", "H -7.55 -10.31 22.35", "H -8.94 -10.88 21.44", "H -8.30 -12.58 23.16", "H -6.65 -12.67 22.49", "H -8.04 -13.26 21.54"]}, "run_times": ["rev-vdW-DF2 relaxation of a molecule in VASP, with the learned potential PET-MAD-S choosing the steps, 4 runs (43 atoms): 391 to 605 s each on 32 vCPUs (AMD EPYC, Intel Xeon).", "single points of a molecule in VASP, in rev-vdW-DF2, optB88-vdW, BEEF-vdW (43 atoms): 412 s on 32 vCPUs (AMD EPYC).", "single points of a molecule in VASP, in r²SCAN+rVV10 (43 atoms): 683 s on 32 vCPUs (AMD EPYC).", "rev-vdW-DF2 relaxation of a molecule in VASP, with the learned potential PET-MAD-S choosing the steps (2 atoms): 160 s on 8 vCPUs (AMD EPYC).", "single points of a molecule in VASP, in rev-vdW-DF2, optB88-vdW, BEEF-vdW (2 atoms): 206 s on 8 vCPUs (AMD EPYC).", "single points of a molecule in VASP, in r²SCAN+rVV10 (2 atoms): 183 s on 8 vCPUs (AMD EPYC).", "search over packings with the learned potential PET-MAD-S and D3, 12 runs (60 to 129 atoms): 342 to 1,251 s each on 32 vCPUs (AMD EPYC, Intel Xeon).", "rev-vdW-DF2 relaxation in VASP, with the learned potential PET-MAD-S choosing the steps, 7 runs (120 to 129 atoms): 3,133 to 12,279 s each on 32 vCPUs (AMD EPYC, Intel Xeon).", "rev-vdW-DF2 relaxation in VASP, with the learned potential PET-MAD-S choosing the steps, 4 runs (36 to 45 atoms): 2,091 to 4,767 s each on 16 vCPUs (AMD EPYC, Intel Xeon).", "single points in VASP, in rev-vdW-DF2, optB88-vdW, BEEF-vdW, 2 runs (120 to 129 atoms): 3,291 to 7,115 s each on 32 vCPUs (AMD EPYC, Intel Xeon).", "single points in VASP, in r²SCAN+rVV10, 4 runs (36 to 129 atoms): 5,546 to 14,476 s each on 32 vCPUs (AMD EPYC, Intel Xeon).", "single points in VASP, in rev-vdW-DF2, with spin, 2 runs (120 to 129 atoms): 1,334 to 4,323 s each on 32 vCPUs (Intel Xeon).", "single points in VASP, in rev-vdW-DF2, optB88-vdW, BEEF-vdW, 2 runs (36 to 45 atoms): 2,595 to 7,277 s each on 16 vCPUs (AMD EPYC, Intel Xeon)."]}